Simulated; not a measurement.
{"series": "Ordered monolayers: R = octyl; bare Ag(111); 5.56 molecules per nm²", "what_changes": "the head", "about": "These values are gathered from the members' own records, and the series may have further members that aren't given here. A pair of members is compared in the methods that have both. The methods disagree on it if two put it in opposite orders, each by more than any stated margin, and it's otherwise too close to tell if one is within that margin. Signs are counted likewise. A percentage is null where the mean size is within the margin. Agreement between methods doesn't show that they're right.", "quantities": [{"quantity": "the energy of the equation, per molecule, in eV", "methods_and_checks": ["Plane-wave PAW DFT in VASP 6.6.1, at 0 K with no vibrations. rev-vdW-DF2 relaxed the structures, and r²SCAN+rVV10, optB88-vdW and BEEF-vdW are single points on those. These calculations missed our marks against measured monolayers, as their changes of work function are off by 69 to 87%, mostly too negative, and their energies are unchecked. A second, harder search of 55 random layers found a packing over 0.1 eV lower for 3 of them, by up to 0.3 eV (16%). It moved their changes of work function, which depend strongly on the packing, by about 0.14 eV (12%) on average, and by up to 1.6 eV."], "members": [{"member": "R–COOH → RCOO* + ½ H₂", "rev-vdW-DF2": -0.88, "r²SCAN+rVV10": -1.12, "optB88-vdW": -1.29, "BEEF-vdW": -0.4}, {"member": "R–C≡CH → RCC* + ½ H₂", "rev-vdW-DF2": -0.68, "r²SCAN+rVV10": -0.82, "optB88-vdW": -0.94, "BEEF-vdW": -0.24}, {"member": "R–NH₂ → RNH₂*", "note": "Not every molecule has a bond to the face, going by distances.", "rev-vdW-DF2": -1.14, "r²SCAN+rVV10": -1.23, "optB88-vdW": -1.46, "BEEF-vdW": -0.72}, {"member": "R–OH → RO* + ½ H₂", "rev-vdW-DF2": -0.32, "r²SCAN+rVV10": -0.52, "optB88-vdW": -0.68, "BEEF-vdW": 0.22}, {"member": "R–SH → RS* + ½ H₂", "rev-vdW-DF2": -1.27, "r²SCAN+rVV10": -1.41, "optB88-vdW": -1.54, "BEEF-vdW": -0.76}], "agreement": {"margin": 0.1, "all methods": {"on_each_member's_sign": {"agree": 4, "disagree": 1}, "on_each_pair's_order": {"agree": 9, "disagree": 0, "too_close_to_tell": 1}}, "r²SCAN+rVV10 against rev-vdW-DF2": {"on_each_member's_sign": {"agree": 5, "disagree": 0}, "on_each_pair's_order": {"agree": 10, "disagree": 0}, "mean_difference": -0.162, "mean_absolute_difference_as_percent_of_the_mean_size": 18.9, "mean_absolute_difference_in_changes_between_members_as_percent_of_their_mean_size": 15.3}, "optB88-vdW against rev-vdW-DF2": {"on_each_member's_sign": {"agree": 5, "disagree": 0}, "on_each_pair's_order": {"agree": 9, "disagree": 0, "too_close_to_tell": 1}, "mean_difference": -0.324, "mean_absolute_difference_as_percent_of_the_mean_size": 37.8, "mean_absolute_difference_in_changes_between_members_as_percent_of_their_mean_size": 16.5}, "BEEF-vdW against rev-vdW-DF2": {"on_each_member's_sign": {"agree": 4, "disagree": 1}, "on_each_pair's_order": {"agree": 9, "disagree": 0, "too_close_to_tell": 1}, "mean_difference": 0.478, "mean_absolute_difference_as_percent_of_the_mean_size": 55.7, "mean_absolute_difference_in_changes_between_members_as_percent_of_their_mean_size": 13.1}}}, {"quantity": "the change of work function, in eV", "methods_and_checks": ["Plane-wave PAW DFT in VASP 6.6.1, at 0 K with no vibrations. rev-vdW-DF2 relaxed the structures, and r²SCAN+rVV10, optB88-vdW and BEEF-vdW are single points on those. These calculations missed our marks against measured monolayers, as their changes of work function are off by 69 to 87%, mostly too negative, and their energies are unchecked. A second, harder search of 55 random layers found a packing over 0.1 eV lower for 3 of them, by up to 0.3 eV (16%). It moved their changes of work function, which depend strongly on the packing, by about 0.14 eV (12%) on average, and by up to 1.6 eV."], "members": [{"member": "R–COOH → RCOO* + ½ H₂", "rev-vdW-DF2": -0.33, "r²SCAN+rVV10": -0.21, "optB88-vdW": -0.27, "BEEF-vdW": -0.06}, {"member": "R–C≡CH → RCC* + ½ H₂", "rev-vdW-DF2": -1.77, "r²SCAN+rVV10": -1.76, "optB88-vdW": -1.71, "BEEF-vdW": -1.55}, {"member": "R–NH₂ → RNH₂*", "note": "Not every molecule has a bond to the face, going by distances.", "rev-vdW-DF2": -1.79, "r²SCAN+rVV10": -1.78, "optB88-vdW": -1.77, "BEEF-vdW": -1.68}, {"member": "R–OH → RO* + ½ H₂", "rev-vdW-DF2": -0.78, "r²SCAN+rVV10": -0.65, "optB88-vdW": -0.72, "BEEF-vdW": -0.53}, {"member": "R–SH → RS* + ½ H₂", "rev-vdW-DF2": -0.95, "r²SCAN+rVV10": -0.86, "optB88-vdW": -0.9, "BEEF-vdW": -0.69}], "agreement": {"margin": 0.3, "all methods": {"on_each_member's_sign": {"agree": 4, "disagree": 0, "too_close_to_tell": 1}, "on_each_pair's_order": {"agree": 8, "disagree": 0, "too_close_to_tell": 2}}, "r²SCAN+rVV10 against rev-vdW-DF2": {"on_each_member's_sign": {"agree": 4, "disagree": 0, "too_close_to_tell": 1}, "on_each_pair's_order": {"agree": 8, "disagree": 0, "too_close_to_tell": 2}, "mean_difference": 0.072, "mean_absolute_difference_as_percent_of_the_mean_size": 6.4, "mean_absolute_difference_in_changes_between_members_as_percent_of_their_mean_size": 9.0}, "optB88-vdW against rev-vdW-DF2": {"on_each_member's_sign": {"agree": 4, "disagree": 0, "too_close_to_tell": 1}, "on_each_pair's_order": {"agree": 8, "disagree": 0, "too_close_to_tell": 2}, "mean_difference": 0.05, "mean_absolute_difference_as_percent_of_the_mean_size": 4.4, "mean_absolute_difference_in_changes_between_members_as_percent_of_their_mean_size": 2.3}, "BEEF-vdW against rev-vdW-DF2": {"on_each_member's_sign": {"agree": 4, "disagree": 0, "too_close_to_tell": 1}, "on_each_pair's_order": {"agree": 8, "disagree": 0, "too_close_to_tell": 2}, "mean_difference": 0.222, "mean_absolute_difference_as_percent_of_the_mean_size": 19.8, "mean_absolute_difference_in_changes_between_members_as_percent_of_their_mean_size": 9.2}}}]}